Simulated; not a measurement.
{"formula": "Na4CaSi2Te6", "space_group": "C2", "property": "effective masses", "method": {"name": "r²SCAN+rVV10 without spin–orbit coupling or phonons, as the bare bands' conductivity masses, averaged over each edge's carriers at 300 K", "program": "The DFT code and BoltzTraP2 26.3.1", "known_error": "In our tests against HSE06 with spin–orbit coupling, r²SCAN's mean masses were 8% off for the electrons of 12 semiconductors and 13% off for the holes of nine, which were mostly too light."}, "notes": ["A carrier's mass is the harmonic mean over directions.", "The distance to the next band is the least at one k-point, among the states within 0.1 eV of the edge.", "Spin–orbit coupling on its heavy atoms can change the masses markedly.", "Coordinates of k are in the reciprocal axes of the conventional cell.", "The remaining notes are on the crystal's structure and ground state.", "The gap in r²SCAN+rVV10 is typically 20 to 30% too narrow, by our tests.", "With spin–orbit coupling a gap in r²SCAN+rVV10 is usually too narrow, so it needn't be nearer the real one than the gap without."], "structure": {"cell": {"a": 7.537, "b": 13.039, "c": 8.341, "beta": 107.5}, "sites": [["Na", "2a", 0, 0, 0], ["Na", "2a", 0, 0.3266, 0], ["Na", "2a", 0, 0.6615, 0], ["Na", "2b", 0, 0.1628, 0.5], ["Ca", "2b", 0, 0.4954, 0.5], ["Si", "4c", 0.0484, 0.8295, 0.6473], ["Te", "4c", 0.2343, 0.6684, 0.7419], ["Te", "4c", 0.2375, 0.8326, 0.2577], ["Te", "4c", 0.2444, 0.9868, 0.7426]], "relaxed_in": "r²SCAN+rVV10", "starting_structure": "a guess, made by putting other elements into another crystal's structure, and relaxing or resizing it with learned potentials"}, "values": {"electron_mass_mₑ": 0.52, "electron_masses_by_direction_mₑ": {"along b": 0.39, "at 10° from a": 0.46, "at 10° from the normal to the ab plane": 0.99}, "electron_density_of_states_mass_mₑ": 0.84, "effective_density_of_conduction_states_at_300_K_per_cm3": 1.9e+19, "conduction_bottom_at": "near k = (0.35, 1, −0.01)", "distance_to_the_next_conduction_band_eV": 0.1, "hole_mass_mₑ": 1.9, "hole_masses_by_direction_mₑ": {"along b": 1.2, "at 9° from the normal to the bc plane": 2.1, "at 9° from c": 4.6}, "hole_density_of_states_mass_mₑ": 3.6, "effective_density_of_valence_states_at_300_K_per_cm3": 1.7e+20, "valence_top_at": "near k = (0.29, 1, −0.27)", "distance_to_the_next_valence_band_eV": 0.01}, "ground_state": {"method": "r²SCAN+rVV10", "program": "dft", "energy_above_hull_meV_per_atom": 0, "magnetic_order": "none"}, "run_times": {"this_property": ["r²SCAN+rVV10 single point with band energies, 6 runs (13 atoms, 3×3×3 k-mesh): from 16 s (bands at 55 k-points) to 54 s (bands at 252 k-points) on 16 vCPUs, summing to 3.8 min.", "r²SCAN+rVV10 single point with band energies (13 atoms, 3×3×3 k-mesh, bands at 2 k-points): 21 s on 4 vCPUs (Intel Xeon).", "BoltzTraP2, band interpolation and Boltzmann transport (13 atoms, 7 bands, 620 irreducible k-points): 26 s on 4 vCPUs (AMD EPYC).", "Together these used 64 vCPU-minutes."]}}